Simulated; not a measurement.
{"property": "nucleation of a metal on a surface: a small cluster, flat against heaped", "metal": "Bi", "atoms": 2, "substrate": "bare wurtzite ZnO(10-10)", "series": ["Bi clusters on bare wurtzite ZnO(10-10), by the number of atoms", "Clusters of 2 atoms on bare wurtzite ZnO(10-10), by the metal", "Clusters of 2 Bi atoms, by the substrate"], "slab": "The slab was cut from the bulk crystal, with 4 bilayers, of which the lowest 2 are held. Its back is bare and relaxed. Its cell has 128 atoms.", "method": "Plane-wave PAW DFT, with a dipole correction, a 2×2 k-mesh shifted off Γ and 0.03 eV of Gaussian smearing, from which the energies are extrapolated to none. r²SCAN+rVV10 (cutoff 570 eV) chose the structures. PBEsol (510 eV) and rev-vdW-DF2 (510 eV) relaxed those again wherever they give a value, with no wider search. All are on r²SCAN+rVV10's lattice. HSE06+D3(BJ) (510 eV) gives single points on r²SCAN+rVV10's structures. In the DFT code each final energy had a search for lower electronic states with collinear spins, which doesn't try every magnetic order. There is no spin–orbit, zero-point or thermal term, and no vibrations were calculated. The free atom is in each method's lowest state, which needn't be the real atom's.", "search": "The learned potentials PET-MAD-S v1.6.0 and PET-OMat-S v1.0.0 (with D3) and a third one relaxed 350 random, grown and altered starts, and any that split or came within 4.3 Å of its periodic image was dropped. r²SCAN+rVV10 at 450 eV on a 1×1 k-mesh shifted off Γ began to relax 9 of their low structures, and went on with 3, of which 2 had the full settings. A potential also chose some of the relaxations' steps, but every structure here ends on DFT's own forces (at most 0.06 eV/Å, or 0.08 in the other relaxed methods).", "definitions": "A cluster is heaped if an atom sits on top of others, or stands over 1.2 Å above one and clearly further from the slab, so an upright one counts. Any other is called flat, and can be tilted, puckered or even three-dimensional. Either may be a saddle. One under which a bond of the slab has parted counts apart, as reacted. Reactions, alloying and defects weren't searched for. But for their difference, the energies are of the lower of flat and heaped, and a positive binding is a gain.", "known_errors": "This method missed our own marks against measurements. In r²SCAN+rVV10, dimers' binding on metals had a median error of 47% (0.09 eV; always guessing the measured median gives 34%), too strong in 6 of 14, with the right sign in 10 of 11 changes over 0.1 eV. Lone atoms' binding, nearly all on metals, had a median error of 26% (0.53 eV; always guessing the measured median gives 15%), too strong in 21 of 26, with the right sign in 48 of 62 changes over 0.1 eV. Whether the flat cluster of six is the lower gave the observed wetting in 50 of 59 pairs, and wrongly said 'wets' in 9 and 'does not wet' in 0, while guessing that metals alone are wetted gets 50. No nitride, silica or passivated face was among these. A search of twice the effort from another seed, on 25 random pairs of this sort, ended over 0.1 eV lower for 8 of 129 structures and as much higher for 1 (by at most 1.2 eV, or 11% of that one's binding against free atoms). It found 6 forms that the first hadn't, and missed 3. With a denser mesh (and a metal one layer thicker) or a wider sheet, the binding per atom of 12 clusters of four against free atoms moved by at most 0.09 eV (2%). Heaped less flat moved by at most 0.11 eV (10% of its mean size), but for one case whose new search missed the lowest heap, by 2.0 eV.", "energies_eV": {"binding per atom, against lone adatoms": {"r²SCAN+rVV10": 0.64, "PBEsol": 0.84, "rev-vdW-DF2": 0.73, "HSE06+D3(BJ)": 0.69}, "binding of the last atom, against a lone adatom": {"r²SCAN+rVV10": 1.29, "PBEsol": 1.68, "rev-vdW-DF2": 1.45, "HSE06+D3(BJ)": 1.39}, "binding per atom, against free atoms": {"r²SCAN+rVV10": 2.21, "PBEsol": 2.49, "rev-vdW-DF2": 2.49, "HSE06+D3(BJ)": 2.37}}, "agreement_on_the_sign": {"binding per atom, against lone adatoms": "all 4 methods agree"}, "forms_not_found": {"heaped": "Of the heaped structures that r²SCAN+rVV10 followed, 1 became flat."}, "structures_in_r²SCAN+rVV10": {"surface_cell_ang": [[12.9, 0.0], [0.0, 10.39]], "flat": {"shape": "a line", "raised_atoms": 0, "distances_between_neighbours_ang": [2.87], "each_atom's_nearest_in_the_slab_ang": ["Zn 2.77, Zn 2.77", "O 2.24, O 2.24"], "heights_over_the_clean_slab's_highest_atom_but_H_ang": [2.43, 1.74], "largest_move_of_a_slab_atom_but_H_ang": 0.57, "bader_charge_e": 0.7, "atoms'_Hirshfeld_moments_muB": [0.0, 0.0], "moment_of_the_cell_muB": 0.0, "highest_filled_and_lowest_empty_level_on_the_mesh_from_the_vacuum_eV": [-5.15, -3.86], "binding_within_the_cluster_lifted_off_and_frozen_eV": 2.09, "binding_of_that_frozen_cluster_to_the_slab_eV": 2.33, "distance_to_its_periodic_image_ang": 7.6, "atoms_from_its_middle_ang": ["Bi 0.00 -1.39 0.34", "Bi 0.00 1.39 -0.34"], "nearest_slab_atoms_ang": ["O -1.45 1.11 -2.03", "O 1.45 1.11 -2.03", "Zn 1.51 -0.98 -1.94", "Zn -1.51 -0.98 -1.94", "Zn 0.00 1.66 -3.27"]}}, "states_in_HSE06+D3(BJ)": {"flat": {"moment_of_the_cell_muB": 0.0, "highest_filled_and_lowest_empty_level_on_the_mesh_from_the_vacuum_eV": [-5.35, -3.5]}, "clean slab": {"band_edges_from_the_vacuum_on_a_2x2_mesh_through_Gamma_eV": [-6.7, -4.17]}}, "lone_adatom": {"binding_against_the_free_atom_eV": {"r²SCAN+rVV10": 1.57, "PBEsol": 1.65, "rev-vdW-DF2": 1.77, "HSE06+D3(BJ)": 1.68}, "in_r²SCAN+rVV10": {"each_atom's_nearest_in_the_slab_ang": ["O 2.23"], "heights_over_the_clean_slab's_highest_atom_but_H_ang": [1.94], "largest_move_of_a_slab_atom_but_H_ang": 0.59, "bader_charge_e": 0.37, "atoms'_Hirshfeld_moments_muB": [0.9], "moment_of_the_cell_muB": 1.0, "highest_filled_and_lowest_empty_level_on_the_mesh_from_the_vacuum_eV": [-5.12, -3.93]}}, "free_atom's_unpaired_electrons": {"r²SCAN+rVV10": 3.0, "PBEsol": 3.0, "rev-vdW-DF2": 3.0, "HSE06+D3(BJ)": 3.0}, "clean_slab_in_r²SCAN+rVV10": {"band_edges_from_the_vacuum_on_a_2x2_mesh_through_Gamma_eV": [-5.91, -4.65]}, "run_times": ["relaxations with a learned potential, and not DFT, 5 runs (129 to 130 atoms): 1 to 11 s each on one shared H100.", "search for a cluster's structures on the learned potential PET-MAD-S v1.6.0, 2 runs (129 to 130 atoms): 326 to 722 s each on 8 vCPUs (AMD EPYC).", "search for a cluster's structures on the learned potential PET-OMat-S v1.0.0, 2 runs (129 to 130 atoms): 246 to 646 s each on 8 vCPUs (AMD EPYC).", "r²SCAN+rVV10 points of a first look at a cluster, in the DFT code, 11 runs (129 to 130 atoms): 186 to 1,042 s each on 8 vCPUs (AMD EPYC, AMD EPYC 9755, Intel Xeon).", "r²SCAN+rVV10 points of a first look at a cluster (first steps chosen on PET-MAD-S v1.6.0, corrected to them), in the DFT code, 5 runs (129 to 130 atoms): 185 to 467 s each on 8 vCPUs (AMD EPYC, AMD EPYC 9755, Intel Xeon).", "r²SCAN+rVV10 points of a first look at a cluster (first steps chosen on PET-OMat-S v1.0.0, corrected to them), in the DFT code, 4 runs (129 to 130 atoms): 178 to 294 s each on 8 vCPUs (AMD EPYC 9755, Intel Xeon).", "r²SCAN+rVV10 points that relax a cluster (first steps chosen on PET-OMat-S v1.0.0, corrected to them), in the DFT code, 3 runs (129 to 130 atoms): 165 to 571 s each on 8 vCPUs (Intel Xeon).", "r²SCAN+rVV10 points that relax a cluster (first steps chosen on PET-MAD-S v1.6.0, corrected to them), in the DFT code (130 atoms): 58 s on 8 vCPUs (Intel Xeon).", "r²SCAN+rVV10 points that relax a cluster, in the DFT code (130 atoms): 202 s on 8 vCPUs (AMD EPYC).", "r²SCAN+rVV10 points that relax a cluster, with the search for lower states (first steps chosen on PET-OMat-S v1.0.0, corrected to them), in the DFT code, 2 runs (129 to 130 atoms): 235 to 437 s each on 16 vCPUs (AMD EPYC).", "r²SCAN+rVV10 points that relax a cluster, with the search for lower states, in the DFT code, 2 runs (130 atoms): 352 to 4,327 s each on 16 vCPUs (AMD EPYC, Intel Xeon).", "PBEsol points that relax a cluster, with the search for lower states (first steps chosen on PET-OMat-S v1.0.0, corrected to them), in the DFT code, 2 runs (129 to 130 atoms): 234 to 394 s each on 16 vCPUs (AMD EPYC, Intel Xeon).", "rev-vdW-DF2 points that relax a cluster, with the search for lower states (first steps chosen on PET-OMat-S v1.0.0, corrected to them), in the DFT code, 2 runs (129 to 130 atoms): 208 to 537 s each on 16 vCPUs (AMD EPYC, Intel Xeon).", "HSE06+D3(BJ) single point of a cluster on its slab, with the search for lower states, in the DFT code, 2 runs (129 to 130 atoms): 1,156 to 1,516 s each on 32 vCPUs (AMD EPYC).", "r²SCAN+rVV10 single points of a cluster lifted off its slab, with the search for lower states, in the DFT code (2 atoms): 159 s on 8 vCPUs (Intel Xeon).", "r²SCAN+rVV10 relaxation of a clean slab (128 atoms): 218 s on 16 vCPUs (AMD EPYC).", "test of whether clusters break a slab's bonds, on the learned potential PET-MAD-S v1.6.0 (132 atoms): 166 s on 4 vCPUs (AMD EPYC).", "test of whether clusters break a slab's bonds, on the learned potential PET-OMat-S v1.0.0 (132 atoms): 142 s on 4 vCPUs (AMD EPYC).", "drawing of a cluster's random starts, 8 runs (129 to 132 atoms): 2 to 5 s each on 4 vCPUs (AMD EPYC).", "PBEsol relaxation of a clean slab, 2 runs (128 atoms): 20 to 244 s each on 16 vCPUs (AMD EPYC).", "rev-vdW-DF2 relaxation of a clean slab, 2 runs (128 atoms): 34 to 273 s each on 16 vCPUs (AMD EPYC).", "r²SCAN+rVV10 single point of a clean slab, with the search for lower states, in the DFT code (128 atoms): 152 s on 16 vCPUs (AMD EPYC).", "r²SCAN+rVV10 states of a free atom in the DFT code (1 atoms): 66 s on 8 vCPUs (AMD EPYC).", "r²SCAN+rVV10 single point of a clean slab, for its band edges, in the DFT code (128 atoms): 11 s on one H200.", "PBEsol single point of a clean slab, with the search for lower states, in the DFT code (128 atoms): 90 s on 16 vCPUs (AMD EPYC).", "PBEsol states of a free atom in the DFT code (1 atoms): 16 s on 8 vCPUs (AMD EPYC).", "rev-vdW-DF2 single point of a clean slab, with the search for lower states, in the DFT code (128 atoms): 140 s on 16 vCPUs (AMD EPYC).", "rev-vdW-DF2 states of a free atom in the DFT code (1 atoms): 38 s on 8 vCPUs (AMD EPYC).", "HSE06+D3(BJ) single point of a clean slab, with the search for lower states, in the DFT code (128 atoms): 55 s on one H200.", "HSE06+D3(BJ) states of a free atom in the DFT code (1 atoms): 33 s on 8 vCPUs (AMD EPYC).", "HSE06+D3(BJ) single point of a clean slab, for its band edges, in the DFT code (128 atoms): 12 s on one H200."]}